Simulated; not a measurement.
{"formula": "Fr4PtO4", "space_group": "I4/m", "property": "band gap", "method": {"name": "HSE06, without phonons or spin–orbit coupling", "program": "dft", "known_error": "In our tests HSE06 and r²SCAN disagreed on which magnets are half-metals, as on Co₂MnSi and Co₂FeSi, and we have no test of one spin's gap against measurement."}, "notes": ["HSE06 exaggerates a metal's splitting of the spins, and can make a half-metal of one that really has no such gap, or no moments.", "The calculation keeps the crystal's symmetry, so it could miss a gap that needs orbitals or charges to order, or atoms to pair.", "Spin–orbit coupling, which is left out, can open a gap in a partly filled 4d or 5d shell.", "The remaining notes are on the crystal's structure and ground state.", "Nearly all the compounds of Fr from which the hull is built are copies of like elements' compounds, so a missing competing phase is likelier than usual.", "Without a U, r²SCAN+rVV10 can turn an insulating oxide or halide with moments into a metal.", "The magnetic orders were compared without spin–orbit coupling, which is strong on Pt, and can change which is lowest.", "r²SCAN+rVV10 can give a metal moments that are too large, or that the real one lacks, and can choose the wrong order."], "caution": "The crystal's structure or ground state is in some doubt; see the notes after the results.", "structure": {"cell": {"a": 8.778, "c": 5.918}, "sites": [["Fr", "8h", 0.2031, 0.3963, 0], ["Pt", "2a", 0, 0, 0], ["O", "8h", 0.068, 0.789, 0]], "relaxed_in": "r²SCAN+rVV10", "starting_structure": "a guess, made by putting other elements into another crystal's structure, with its cell estimated from like compounds, by learned potentials and a fit to DFT's volumes"}, "values": {"band_gap_eV": 0.0, "gap_of_one_spin_eV": 3.24, "sizes_of_the_largest_moments_within_atomic_spheres_μB": {"Pt": 0.69, "O": 0.27}}, "ground_state": {"method": "r²SCAN+rVV10", "program": "dft", "energy_above_hull_meV_per_atom": 0, "band_gap_eV": 0.0, "band_gap_with_spin_orbit_eV": 0.0, "magnetic_order": "ferromagnetic", "kind_of_order_is_decided_in_this_method": false}, "notes_on_the_results": {"notes": ["It is a half-metal in HSE06: the majority spin has a gap of 3.24 eV, with the Fermi level about 1.1 eV above the gap's lower edge.", "In r²SCAN+rVV10 it is a half-metal too.", "The remaining notes are on the crystal's structure and ground state.", "The magnetic order is undecided, since the lowest states are too close to rank with confidence.", "The Pt ions lie on a symmetry axis and, by a rough count from the net moment, may have their d level partly filled. Uniform strains that split it led to no clearly lower state, but no run started from a Jahn–Teller distortion that alternates from ion to ion. So r²SCAN+rVV10 could have missed a gap that needs such a distortion, or an order of the orbitals or charges.", "Spin–orbit coupling takes the ground state's density of states at the Fermi level from 0.36 to 0.44 per eV per atom."]}, "run_times": {"this_property": ["HSE06 single point with band energies, 2 runs (9 atoms, 81 k-points, bands at 8 k-points, spin-polarised): 67 s each on 32 vCPUs (Intel Xeon).", "PBEsol+U single point, 3 runs (9 atoms, 3×3×3 k-mesh, spin-polarised): 10 to 16 s each on 4 vCPUs (Intel Xeon), summing to 39 s.", "PBEsol+U search for the lowest filling of the orbitals (9 atoms, 3×3×3 k-mesh, spin-polarised, light settings): 3.0 min on 4 vCPUs (Intel Xeon).", "Together these used 86 vCPU-minutes."]}}